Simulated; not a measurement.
{"material": "Pm-3m SrMg(110) on Pmc2₁ ScAlN₂(010) [wurtzite (10-10)]", "family": "metals on semiconductors and insulators", "design": {"substrate": "ScAlN2", "film": "SrMg", "fit": 1}, "method": "One abrupt interface between two stoichiometric slabs in vacuum, at 0 K, with the film strained to the substrate. Indices are on the axes of each space group's standard setting. Each crystal was relaxed beforehand in r²SCAN+rVV10 in VASP. The learned potential PET-MAD ranked its faces and endings, and with D3 chose the arrangement, and but for magnetic metals and some other magnets set the film's thinning and inner displacements and each slab's far face, which DFT holds as they are. r²SCAN+rVV10 in our DFT code (PAW, 480 eV, dipole correction) relaxed up to 6 Å on each side of the interface, and the same atoms of each slab alone, for up to three pairs of endings. The values are those of the pair with the highest work of separation less the cost of its two cuts, which is the potential's less what the bare slabs gain in DFT. Band edges are those of the unstrained bulk crystals in HSE06, plus any spin–orbit shift from r²SCAN in VASP, lined up by the atoms' potentials in each slab's middle, and followed to the interface along any field there.", "check_against_measurements": {"summary": "The barriers were compared with published measurements on 249 pairs, whatever face was measured and with a pair's two barriers related by its measured gap, and were 0.45 eV off for electrons and 0.53 for holes (root mean square), with the largest misses on wide gaps. Their differences between two substrates under one metal beat predicting none, though for electrons only narrowly without the gaps of over 5 eV, but those between two metals on one substrate didn't: they were 0.44 eV off against 0.38, though 70% of those measured at 0.2 eV or more had the right sign. The works were compared with those of 62 pairs, mostly from liquid drops on ceramics or glass and then raised by 28% (the median by which the solid metals' calculated surface energies exceed their liquids' measured surface tensions), and were 0.76 J/m² too high on average, most of all on nitrides, SiC and diamond, and their differences were worse than predicting none (1.04 against 0.54 J/m²). The dipole is unchecked. Where two metals' barriers were calculated to differ by 0.65 eV or more, the measured difference was typically a third of that, so a ranking of metals is the calculation's, and may not hold in real contacts. The 25 electron barriers that were calculated at 0.6 eV or less, with 1.5 eV or more for holes, were 0.5 eV too low on average. About a fifth of the library was added after this comparison: most of its magnets, ordered alloys and semimetals, every crystal of over 24 atoms, and those with Pr, Nd or a noble gas. Eleven electron barriers with those metals, seven of them Cr's, were then 0.77 eV off, or 0.43 without Cr on BN, which was 2.2 eV too low. Three more were stopped unfinished.", "properties": {"electron barrier": {"bar": "missed, with an error in a change of substrate of 0.63 eV, against a bar of 0.40 and 1.31 for predicting no change", "least_change_taken_as_resolved": "0.65 eV"}, "hole barrier": {"bar": "missed, with an error in a change of substrate of 0.80 eV, against a bar of 0.40 and 1.71 for predicting no change", "least_change_taken_as_resolved": "0.8 eV"}}, "failed": {"a barrier's change between two metals on one substrate": "an error of 0.44 eV, against a bar of 0.40 and 0.38 for predicting no change", "work of separation": "an error in a change of 1.04 J/m², against a bar of 0.45 and 0.54 for predicting no change"}}, "known_limit": "Against measurements of liquid metals on crystals with a gap, this method's works of separation did worse than predicting no change. They are those of ideal, clean faces, and can be many times the measured ones, above all on diamond, SiC and nitrides.", "warnings": ["Under this face, ScAlN₂'s ordered cell has planes with unlike shares of Sc and Al, where a random alloy's are alike. So its bare levels and the values belong to this ordering and ending, and needn't be the alloy's.", "ScAlN₂ is a small ordered cell, which stands for a crystal whose mixed atoms are usually disordered. Its gap and band edges may differ from a random one's by a few tenths of an eV.", "Nothing tests how far the two crystals would react in time, or whether this interface could be grown. Other faces, endings or oxygen contents can give very different values."], "caution": "Some of these results are doubtful; see the notes after them.", "substrate": {"formula": "ScAlN2", "space_group": "Pmc2_1", "lattice_lengths_A": [3.322, 5.916, 4.934], "face": "(010)", "cells_in_the_ending": 1, "outer_planes_before_relaxing": "ScN, AlN at 1.0 Å, AlN at 2.8 Å", "on_the_relaxed_bare_face": "each element's outermost atom lies at a depth of 0.0 Å for Sc, 0.0 Å for N and 0.9 Å for Al", "hse06_gap_eV": 4.21, "r2scan_rvv10_gap_without_spin_orbit_coupling_eV": 3.37, "spin_orbit_coupling_included": false, "bare_ionisation_energy_eV": 4.51, "bare_electron_affinity_eV": 0.3}, "film": {"formula": "SrMg", "space_group": "Pm-3m", "lattice_lengths_A": [4.179, 4.179, 4.179], "face": "(110)", "cells_in_the_ending": 1, "outer_planes_before_relaxing": "SrMg, SrMg at 3.0 Å", "on_the_relaxed_bare_face": "each element's outermost atom lies at a depth of 0.0 Å for Sr and 0.2 Å for Mg", "note": "The lattice lengths are the unstrained crystal's, and the bare levels the strained film's.", "bare_work_function_eV": 2.98}, "fit": "2 cells of SrMg(110) on 3 of ScAlN₂(010), with [1-10] along [10-1], in 49.2 Å² and 112 atoms; the film is strained by +2.2% and −2.6% in the plane and +0.1% along its normal", "values": {"electron_barrier_eV": 1.25, "hole_barrier_eV": 2.96, "work_of_separation_J_per_m2": 1.44, "shortest_distance_across_A": 2.37, "interface_dipole_eV": 1.43}, "standard_errors": {}, "definitions": {"electron_barrier_eV": "The substrate's conduction edge less the Fermi level.", "hole_barrier_eV": "The Fermi level less the substrate's valence edge.", "work_of_separation_J_per_m2": "The energy to part the interface into two relaxed slabs, with the film still strained.", "shortest_distance_across_A": "The shortest distance between an atom of the substrate and one of the film.", "interface_dipole_eV": "How far joining raises the film's levels against the substrate's, from where a common vacuum level puts them."}, "search": ["the learned potential PET-MAD, with D3's dispersion, relaxed 32 placings, and has a work of separation of 1.52 J/m² for this one", "ScAlN₂ ends, before relaxing and in one cell of its face, in ScN, AlN at 1.0 Å, AlN at 2.8 Å", "SrMg ends, before relaxing and in one cell of its face, in SrMg, SrMg at 3.0 Å", "ScAlN₂'s indices are on its ordered cell's axes, and its (010) is the (10-10) face of its parent wurtzite"], "other_endings": [], "bonding": "shortest distance across 2.37 Å (Mg–N, the film's atom first); contacts within 1.17 times their covalent radii and 0.7 Å of both atoms' shortest: Mg–N 4.1 per nm² at 2.37–2.45 Å, Mg–Al 2.0 per nm² at 2.79 Å, Sr–N 8.1 per nm² at 2.88–2.93 Å, Sr–Al 4.1 per nm² at 3.24–3.38 Å, Mg–Sc 4.1 per nm² at 3.29–3.30 Å, Sr–Sc 8.1 per nm² at 3.31–3.50 Å", "structure": {"cell_A": [[3.322, 4.934, 0.0], [-6.643, 4.934, 0.0], [0.0, 0.0, 46.08]], "symbols": "Sc N Al N N Al N Sc Sc N Al N N Al N Sc Sc N Al N N Al N Sc Sc N Al N N Al N Sc Sc N Al N N Al N Sc Sc N Al N N Al N Sc Sc N Al N N Al N Sc Sc N Al N N Al N Sc Sc N Al N N Al N Sc Sc N Al N N Al N Sc Sc N Al N N Al N Sc Sc N Al N N Al N Sc Sr Mg Sr Mg Sr Mg Sr Mg Sr Mg Sr Mg Sr Mg Sr Mg", "substrate_atoms": 96, "positions_from_the_learned_potential_A": [[-3.33, 4.9, 6.69], [-3.33, 7.8, 6.72], [-1.67, 7.37, 7.55], [-1.67, 5.45, 7.7], [-1.67, 7.9, 9.37], [-4.99, 4.84, 9.49], [-3.33, 5.24, 10.39], [-3.33, 7.41, 10.44], [-3.32, 4.94, 12.51], [-3.32, 7.71, 12.56], [-1.66, 7.31, 13.48], [-1.66, 5.43, 13.6], [-1.66, 7.9, 15.25], [-4.98, 4.84, 15.37], [-3.32, 5.24, 16.3], [-3.32, 7.4, 16.35], [-3.32, 4.94, 18.42], [-3.32, 7.71, 18.47], [-1.66, 7.31, 19.4], [-1.66, 5.43, 19.52], [-1.66, 7.9, 21.17], [-4.98, 4.84, 21.29], [-3.32, 5.24, 22.22], [-3.32, 7.4, 22.26], [-3.32, 4.94, 24.31], [-3.31, 7.71, 24.38], [-1.66, 7.33, 25.29], [-1.66, 5.44, 25.43], [-1.62, 7.93, 27.08], [-4.93, 4.89, 27.23], [-3.31, 5.35, 28.23], [-3.26, 7.51, 28.17], [-3.33, 9.84, 6.69], [-0.01, 2.86, 6.72], [-4.99, 7.37, 7.55], [-4.99, 5.45, 7.7], [1.66, 2.97, 9.37], [1.66, 4.84, 9.49], [-0.0, 0.31, 10.39], [-0.0, 2.47, 10.44], [-0.0, 0.0, 12.51], [-0.0, 2.77, 12.56], [-4.98, 7.31, 13.48], [-4.98, 5.43, 13.6], [1.66, 2.96, 15.25], [1.66, 4.84, 15.37], [-0.0, 0.31, 16.3], [-0.0, 2.47, 16.35], [-0.0, 0.0, 18.42], [-0.0, 2.77, 18.47], [-4.98, 7.31, 19.4], [-4.98, 5.43, 19.52], [1.66, 2.96, 21.17], [1.66, 4.84, 21.29], [-0.0, 0.31, 22.22], [-0.0, 2.47, 22.26], [-6.63, 4.94, 24.31], [-0.0, 2.78, 24.41], [-4.96, 7.3, 25.27], [-4.98, 5.43, 25.44], [1.72, 2.96, 27.05], [1.68, 4.84, 27.13], [-0.02, 0.36, 28.18], [-0.0, 2.52, 28.02], [-0.01, 4.9, 6.69], [-3.33, 2.86, 6.72], [-1.67, 2.43, 7.55], [1.65, 5.45, 7.7], [-1.67, 2.97, 9.37], [-1.67, 4.84, 9.49], [-0.0, 5.24, 10.39], [-3.33, 2.47, 10.44], [-0.0, 4.94, 12.51], [-3.32, 2.77, 12.56], [-1.66, 2.38, 13.48], [1.66, 5.43, 13.6], [-1.66, 2.96, 15.25], [-1.66, 4.84, 15.37], [-0.0, 5.24, 16.3], [-3.32, 2.47, 16.35], [-0.0, 4.94, 18.42], [-3.32, 2.77, 18.47], [-1.66, 2.38, 19.4], [1.66, 5.43, 19.52], [-1.66, 2.96, 21.17], [-1.66, 4.84, 21.29], [-0.0, 5.24, 22.22], [-3.32, 2.47, 22.26], [-0.01, 4.94, 24.31], [-3.33, 2.79, 24.39], [-1.68, 2.39, 25.28], [1.66, 5.45, 25.4], [-1.75, 2.97, 27.1], [-1.74, 4.86, 27.18], [0.02, 5.11, 28.16], [-0.05, 7.23, 28.16], [-3.34, 8.8, 39.39], [-0.01, 2.64, 39.21], [-4.99, 6.34, 36.39], [1.66, 5.11, 36.48], [-3.43, 8.82, 33.54], [-0.03, 2.66, 33.3], [-5.01, 5.87, 30.42], [1.74, 5.05, 29.97], [-0.01, 6.34, 39.39], [-3.33, 5.1, 39.21], [-1.67, 3.87, 36.39], [-1.66, 7.58, 36.48], [0.09, 6.34, 33.52], [-3.31, 5.09, 33.38], [-1.64, 4.4, 30.32], [-1.64, 7.63, 31.06]], "relaxed_positions_A": [[-3.33, 4.9, 6.69], [-3.33, 7.8, 6.72], [-1.67, 7.37, 7.55], [-1.67, 5.45, 7.7], [-1.67, 7.9, 9.37], [-4.99, 4.84, 9.49], [-3.33, 5.24, 10.39], [-3.33, 7.41, 10.44], [-3.32, 4.94, 12.51], [-3.32, 7.71, 12.56], [-1.66, 7.31, 13.48], [-1.66, 5.43, 13.6], [-1.66, 7.9, 15.25], [-4.98, 4.84, 15.37], [-3.32, 5.24, 16.3], [-3.32, 7.4, 16.35], [-3.32, 4.94, 18.42], [-3.32, 7.71, 18.47], [-1.66, 7.31, 19.4], [-1.66, 5.43, 19.52], [-1.66, 7.9, 21.17], [-4.98, 4.84, 21.29], [-3.32, 5.24, 22.22], [-3.32, 7.4, 22.26], [-3.32, 4.94, 24.33], [-3.32, 7.71, 24.37], [-1.66, 7.32, 25.3], [-1.67, 5.43, 25.43], [-1.63, 7.91, 27.07], [-4.94, 4.87, 27.25], [-3.32, 5.34, 28.21], [-3.26, 7.49, 28.19], [-3.33, 9.84, 6.69], [-0.01, 2.86, 6.72], [-4.99, 7.37, 7.55], [-4.99, 5.45, 7.7], [1.66, 2.97, 9.37], [1.66, 4.84, 9.49], [-0.0, 0.31, 10.39], [-0.0, 2.47, 10.44], [0.0, 0.0, 12.51], [0.0, 2.77, 12.56], [-4.98, 7.31, 13.48], [-4.98, 5.43, 13.6], [1.66, 2.96, 15.25], [1.66, 4.84, 15.37], [0.0, 0.31, 16.3], [0.0, 2.47, 16.35], [0.0, 0.0, 18.42], [0.0, 2.77, 18.47], [-4.98, 7.31, 19.4], [-4.98, 5.43, 19.52], [1.66, 2.96, 21.17], [1.66, 4.84, 21.29], [0.0, 0.31, 22.22], [0.0, 2.47, 22.26], [-6.64, 4.94, 24.33], [-0.0, 2.78, 24.39], [-4.97, 7.3, 25.29], [-4.98, 5.42, 25.44], [1.71, 2.96, 27.05], [1.68, 4.83, 27.15], [-0.03, 0.36, 28.17], [-0.0, 2.52, 28.06], [-0.01, 4.9, 6.69], [-3.33, 2.86, 6.72], [-1.67, 2.43, 7.55], [1.65, 5.45, 7.7], [-1.67, 2.97, 9.37], [-1.67, 4.84, 9.49], [-0.0, 5.24, 10.39], [-3.33, 2.47, 10.44], [0.0, 4.94, 12.51], [-3.32, 2.77, 12.56], [-1.66, 2.38, 13.48], [1.66, 5.43, 13.6], [-1.66, 2.96, 15.25], [-1.66, 4.84, 15.37], [0.0, 5.24, 16.3], [-3.32, 2.47, 16.35], [0.0, 4.94, 18.42], [-3.32, 2.77, 18.47], [-1.66, 2.38, 19.4], [1.66, 5.43, 19.52], [-1.66, 2.96, 21.17], [-1.66, 4.84, 21.29], [0.0, 5.24, 22.22], [-3.32, 2.47, 22.26], [-0.01, 4.94, 24.33], [-3.33, 2.78, 24.37], [-1.68, 2.38, 25.3], [1.66, 5.44, 25.4], [-1.73, 2.96, 27.09], [-1.73, 4.85, 27.21], [0.02, 5.13, 28.16], [-0.05, 7.26, 28.18], [-3.32, 8.8, 39.4], [-0.0, 2.63, 39.23], [-4.98, 6.34, 36.4], [1.67, 5.11, 36.5], [-3.4, 8.78, 33.56], [-0.02, 2.64, 33.38], [-5.0, 5.86, 30.48], [1.72, 5.07, 29.93], [-0.0, 6.33, 39.4], [-3.32, 5.1, 39.23], [-1.66, 3.87, 36.4], [-1.65, 7.57, 36.5], [0.07, 6.33, 33.56], [-3.31, 5.07, 33.39], [-1.64, 4.39, 30.42], [-1.62, 7.61, 31.06]], "largest_force_eV_per_A": 0.042}, "notes_on_the_results": {"warnings": ["The slab of ScAlN₂ carries a field, by which its levels are put 0.19 eV lower at the interface than in its middle. The values are less sure for that."]}, "run_times": ["structure search with the learned potential PET-MAD and D3 (112 atoms): 162 s on 16 vCPUs (AMD EPYC).", "r²SCAN+rVV10 potentials and edges of a bulk crystal in our DFT code (8 atoms): 4 s on 16 vCPUs (AMD EPYC).", "HSE06 band edges of a bulk crystal in our DFT code (8 atoms): 5 s on 16 vCPUs (AMD EPYC).", "r²SCAN+rVV10 relaxation of a slab in our DFT code, 2 runs (16 to 112 atoms): 36 to 1,335 s each on 16 vCPUs (Intel Xeon).", "r²SCAN+rVV10 single point of a slab in our DFT code, 2 runs (16 to 112 atoms): 41 to 1,313 s each on 16 vCPUs (Intel Xeon).", "r²SCAN+rVV10 relaxation of a slab in our DFT code (96 atoms): 91 s on 16 vCPUs (Intel Xeon).", "r²SCAN+rVV10 single point of a slab in our DFT code (96 atoms): 92 s on 16 vCPUs (Intel Xeon)."]}